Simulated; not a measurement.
{"formula": "LaMoO4F", "space_group": "P2_1/c", "property": "orbital make-up of the electronic states", "method": {"name": "r²SCAN, with Löwdin's projections of the states", "program": "our DFT code", "known_error": "In our tests on 61 crystals, our DFT code and VASP agreed within 0.05 eV on a centre and 1 point on a share nine times in ten, but another choice of orbitals often changes a share by 10 to 60% of itself, and typically moves a centre by 0.1 eV, or by 0.3 for an early metal's d and 0.7 for a metal's p."}, "notes": ["Our DFT code projects the states on free atoms' orbitals, made orthogonal by Löwdin's method, and our own script averages over energy, so counts and shares are approximate.", "A shell's centre is the mean energy of the middle 80% of its filled states, over all its element's atoms, and its marks are the means around their 10% and 90% points. Its count includes its share of the bonds, so a formally empty shell has one too.", "What a shell has below the lowest energy that is counted, as in the 2s bands of N, O and F, is left out, so its count can be short.", "Energies are from the valence-band top, and states are counted down to −12 eV. A shell may have gaps between its marks, so its centre is a mean and needn't be a level. Weight in a distant band can pull a mark far out, and the centre too.", "The shares of the highest filled and the lowest empty state are means over any states that are degenerate with them. Those within 0.3 eV can differ, since a flatter band nearby can outweigh that state.", "The rest of the states lies in shells that aren't named, such as most elements' outer s, or in no orbital, as between the atoms. Most metals' empty p shells aren't projected on, so their neighbours' counts and shares take in part of that weight.", "The d shell of La is wide enough to take in part of the neighbours' states, so its weight in the filled states can be too high.", "The f shell of La is empty in the free atom, so its count is mixed in from other states, and its weight in the filled states depends much on the projection.", "r²SCAN puts the empty f levels of La too low, so their share of the lowest empty states can be too high.", "The remaining notes are on the crystal's structure and ground state.", "In a wide-gap oxide of Ti, V, Nb, Ta, Mo or W, the gap in r²SCAN is typically 0 to 15% below the measured edge of absorption, by our tests."], "values": {"filled_shells": {"La 5d": {"electrons_per_atom": 1.0, "centre_eV": -2.6, "lower_mark_eV": -3.9, "upper_mark_eV": -0.8}, "La 4f": {"electrons_per_atom": 0.2, "centre_eV": -1.65, "lower_mark_eV": -3.3, "upper_mark_eV": -0.5}, "Mo 4d": {"electrons_per_atom": 3.4, "centre_eV": -3.4, "lower_mark_eV": -3.9, "upper_mark_eV": -2.6}, "O 2p": {"electrons_per_atom": 4.7, "centre_eV": -1.66, "lower_mark_eV": -3.7, "upper_mark_eV": -0.3}, "F 2p": {"electrons_per_atom": 5.5, "centre_eV": -1.97, "lower_mark_eV": -3.0, "upper_mark_eV": -0.9}}, "shares_within_0.3_eV_of_the_valence_band_top_percent": {"O 2p": 94, "F 2p": 3, "La 5d": 1, "the rest": 2}, "shares_within_0.3_eV_of_the_conduction_band_bottom_percent": {"Mo 4d": 53, "O 2p": 29, "La 5d": 9, "La 4f": 4, "the rest": 4}, "shares_of_the_highest_filled_state_percent": {"O 2p": 97, "La 5d": 1, "the rest": 1}, "shares_of_the_lowest_empty_state_percent": {"Mo 4d": 55, "O 2p": 24, "La 5d": 15, "La 4f": 2, "the rest": 4}}, "structure": {"cell": {"a": 5.408, "b": 12.803, "c": 6.997, "beta": 112.05}, "sites": [["La", "4e", 0.137, 0.0567, 0.2985], ["Mo", "4e", 0.4235, 0.141, 0.8697], ["O", "4e", 0.2014, 0.0677, 0.9571], ["O", "4e", 0.2762, 0.6525, 0.4218], ["O", "4e", 0.3085, 0.2325, 0.29], ["O", "4e", 0.4874, 0.0692, 0.6716], ["F", "4e", 0.0549, 0.598, 0.9619]], "relaxed_in": "r²SCAN", "starting_structure": "a guess, made by putting other elements into another crystal's structure, and relaxing or resizing it with learned potentials"}, "ground_state": {"method": "r²SCAN", "program": "our DFT code", "energy_above_hull_meV_per_atom": 9, "magnetic_order": "none"}, "run_times": {"this_property": ["Our DFT code, r²SCAN single point with density of states (28 atoms, 60 k-points, 495-point k-mesh for the density of states): 54 s on 16 vCPUs (AMD EPYC)."]}}